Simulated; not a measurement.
{"step": "cyclo[C(CHCH)CHCHCHCHCH]* → cyclo[C(CCH)CHCHCHCHCH]* + H*", "face": "Mo(110)", "method": "r²SCAN+rVV10 single points in two plane-wave PAW programs, our DFT code and VASP 6.6.1 (at 600 eV, mostly on its GW or hard potentials, with real-space projectors and from a rough start in RPBE), on a saddle and the minima on its two sides, as rev-vdW-DF2 made them from a learned potential's path. They share the slab of 64 atoms, the k-mesh and the smearing. Both values are without spin, so that they can be compared. rev-vdW-DF2 found no moment at the saddle, though r²SCAN may have a lower, magnetic state. The minima needn't be the lowest states of the reactants and products, and a star marks what is adsorbed. This tests the programs, and says nothing of the functional's own error.", "bonded": {"before": "C to 3 Mo; C to 2 Mo (×4); C to 1 Mo (×3)", "top": "C to 3 Mo (×2); H to 1 Mo; C to 1 Mo (×4); C to 2 Mo (×2)", "after": "C to 3 Mo (×3); H to 3 Mo; C to 1 Mo (×3); C to 2 Mo (×2)"}, "top_above_the_minimum_before_it_eV": {"our DFT code": 0.243, "VASP": 0.241, "difference": "0.002 eV, 0.8% of their mean size"}, "top_above_the_minimum_after_it_eV": {"our DFT code": 1.222, "VASP": 1.223, "difference": "0.001 eV, 0.1% of their mean size"}, "run_times": ["r²SCAN+rVV10 single point on a slab in our DFT code, with a search for lower electronic states, 3 runs (79 atoms): 116 to 177 s each on 16 vCPUs (AMD EPYC)."]}